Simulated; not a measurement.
{"property": "ideal shear strength", "host": "HfS2", "host_structure": "1T", "load": "shear on (0 0 0 1) along [2 -1 -1 0]", "series": ["Ideal strengths of 1T-HfS2", "The ideal strength of 1T crystals in shear on (0 0 0 1) along [2 -1 -1 0]"], "definition": "The crystal's (0 0 0 1) planes, whose normal is z, are sheared evenly towards [2 -1 -1 0], which is x, with its atoms and the other five stresses relaxed. The ideal strength is the first peak of the true stress against the engineering strain, along a path that keeps the cell's periodicity and the symmetry that the load leaves. It is an upper bound for a crystal with no defects, and real ones usually fail far below it.", "method": "r²SCAN+rVV10, rev-vdW-DF2 and optB88-vdW each relaxed the crystal and followed its own path, in VASP 6.6.1 (a patched build), in a cell of 3 atoms with 1,944 k-points and Gaussian smearing of 0.1 eV. All values are from plane waves to 600 eV and the PAW datasets Hf_sv_GW and S_h. Stresses were corrected for the basis's Pulay stress. An optimiser of ours relaxed whatever the load's symmetry leaves free, until what was left should change the stress by about 1% or 0.02 GPa, though a point, even the peak, can be some 6% high where the crystal is about to give way. The highest point was then nudged, within that symmetry, and relaxed again more tightly. A fall of under 2% or 0.03 GPa isn't counted as a peak. The peak is the highest calculated point, so its strain can be off by half a step, and its stress can be about 2% low. The runs had no spin. r²SCAN+rVV10's path was tested near its highest stress, and further back if it was unstable there. The test took the phonons by finite displacements (Phonopy), at the 12 wavevectors of a supercell of 36 atoms with 21 k-points, and long waves in every direction from the elastic constants under that stress. It misses instabilities at other wavevectors, and any that has healed by that strain. Wavevectors are in the conventional cell's reciprocal vectors. Gaps are those on the k-mesh. There is no spin–orbit coupling, zero-point motion or temperature.", "known_errors": "On the cases calculated so far, the main method missed its check against published measurements, most of them taken from abstracts or at second hand: a crystal's lowest limit in shear differed from the stress at an indenter's first pop-in by 38% (1.9 GPa) at the median of 22 crystals, and was the higher in 12, and the order was right in 83% of the pairs whose measurements differ by over 30%. In a sample of cases, a finer k-mesh with less smearing moved most peaks by under 1%, but several metals' by up to 7%. Where a curve pauses, the mesh can also decide whether that pause counts as the first peak, and so change the value severalfold. Single points in a second code, our DFT code, on the same structures gave most peak stresses within 2%, and all over 1 GPa within 6%. ", "peak_stress_GPa": {"r2SCAN+rVV10": 0.52, "optB88-vdW": 0.5}, "strain_at_the_peak_percent": {"r2SCAN+rVV10": 8.4, "rev-vdW-DF2": 8.7, "optB88-vdW": 8.7}, "how_the_path_ends": {"r2SCAN+rVV10, rev-vdW-DF2 and optB88-vdW": "The stress passes through a smooth peak."}, "earlier_instability": "In r²SCAN+rVV10 no tested phonon or long wave is clearly unstable at a strain of 7.0%, where the stress is 97% of its highest.", "peak_stress_over_modulus_under_this_load_r2SCAN+rVV10": 0.05, "unstrained_crystal": {"space_group": "P-3m1 (164)", "conventional_cell_to_which_the_indices_refer": {"r2SCAN+rVV10": {"a_ang": 3.628, "c_ang": 5.874, "gamma": 120.0}, "rev-vdW-DF2": {"a_ang": 3.619, "c_ang": 5.846, "gamma": 120.0}, "optB88-vdW": {"a_ang": 3.64, "c_ang": 5.887, "gamma": 120.0}}, "modulus_under_this_load_from_the_elastic_constants_r2SCAN+rVV10_GPa": 10.3, "the_same_from_a_parabola_through_the_path's_first_three_points_r2SCAN+rVV10_GPa": 10.4, "structure_r2SCAN+rVV10": {"cell_ang": [[3.628, 0.0, 0.0], [-1.814, 3.142, 0.0], [0.0, 0.0, 5.874]], "atoms_ang": ["Hf 0.000 0.000 0.000", "S 0.000 2.095 1.437", "S 1.814 1.047 4.437"]}}, "path_r2SCAN+rVV10": {"columns": ["strain_percent", "stress_GPa", "energy_meV_per_atom", "volume_change_percent", "strain_along_z_percent", "the_Hf–S_bond_that_stretches_most_ang", "space_between_layers_ang", "gap_eV"], "rows": ["0.0 | 0.0 | 0.0 | 0.0 | 0.0 | 2.54 | 3.0 | 1.32", "1.4 | 0.14 | 0.1 | 0.0 | 0.0 | 2.54 | 3.001 | 1.31", "3.5 | 0.33 | 0.8 | 0.3 | 0.3 | 2.541 | 3.015 | 1.3", "5.2 | 0.44 | 1.8 | 0.5 | 0.5 | 2.541 | 3.031 | 1.3", "6.1 | 0.48 | 2.3 | 0.7 | 0.7 | 2.541 | 3.041 | 1.3", "7.0 | 0.5 | 2.9 | 0.9 | 0.9 | 2.541 | 3.052 | 1.29", "8.4 | 0.52 | 4.0 | 1.3 | 1.2 | 2.541 | 3.073 | 1.28", "9.5 | 0.51 | 4.7 | 1.4 | 1.4 | 2.541 | 3.084 | 1.26", "10.5 | 0.49 | 5.4 | 1.7 | 1.7 | 2.541 | 3.099 | 1.25", "14.0 | 0.34 | 7.4 | 2.4 | 2.3 | 2.54 | 3.137 | 1.23"]}, "tests_of_stability_r2SCAN+rVV10": {"columns": ["strain_percent", "lowest_phonon", "stiffness_of_the_softest_long_wave_GPa"], "rows": ["7.0 | 1.46 THz at q = (0.333, -0.167, 0.333) | 1.6"]}, "path_rev-vdW-DF2_strain_percent_and_stress_GPa": "0.0 0.0; 1.4 0.15; 3.5 0.34; 5.2 0.46; 6.1 0.5; 7.0 0.53; 8.7 0.55; 9.6 0.55; 10.5 0.53; 14.0 0.39", "path_optB88-vdW_strain_percent_and_stress_GPa": "0.0 0.0; 1.4 0.13; 3.5 0.3; 5.2 0.42; 6.1 0.45; 7.0 0.48; 8.7 0.5; 9.6 0.5; 10.5 0.48; 14.0 0.35", "at_the_highest_stress_r2SCAN+rVV10": {"space_group": "P-1 (2)", "stresses_xx_yy_zz_yz_xz_xy_GPa_tension_positive": [0.01, 0.0, 0.01, 0.01, 0.52, 0.0], "bonds_in_the_cell_with_their_lengths_unstrained_and_here_ang": ["6 Hf–S: 2.54 to 2.54"], "structure": {"cell_ang": [[3.627, 0.0, 0.0], [-1.804, 3.143, 0.0], [0.496, -0.144, 5.946]], "atoms_ang": ["Hf 0.000 0.000 0.000", "S 0.011 2.095 1.436", "S 2.308 0.904 4.510"]}}, "run_times": ["r²SCAN+rVV10 relaxation of the crystal, in VASP (3 atoms): 694 s on 16 vCPUs (Intel Xeon).", "r²SCAN+rVV10 relaxations along the path, in VASP, 3 runs (3 atoms): 875 to 1,564 s each on 16 vCPUs (AMD EPYC, Intel Xeon).", "r²SCAN+rVV10 phonons and stiffness of the unstrained crystal, in VASP (24 atoms): 2,181 s on 32 vCPUs (AMD EPYC).", "r²SCAN+rVV10 phonons and stiffness of the strained crystal, in VASP (36 atoms): 3,167 s on 32 vCPUs (AMD EPYC).", "rev-vdW-DF2 relaxation of the crystal, in VASP (3 atoms): 163 s on 16 vCPUs (AMD EPYC).", "rev-vdW-DF2 relaxations along the path, in VASP (3 atoms): 1,283 s on 16 vCPUs (AMD EPYC).", "optB88-vdW relaxation of the crystal, in VASP (3 atoms): 194 s on 16 vCPUs (AMD EPYC).", "optB88-vdW relaxations along the path, in VASP, 2 runs (3 atoms): 756 to 1,390 s each on 16 vCPUs (AMD EPYC, Intel Xeon)."]}